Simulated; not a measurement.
{"material": "Al2Y", "structure_type": "C15", "space_group": "Fd-3m (227)", "method": "Plane-wave PAW DFT, on a perfect, fully ordered crystal. r²SCAN, PBEsol and RPBE each relaxed it at 0 K within its space group, and searched its primitive cell for a lower electronic or magnetic state. Each keeps its own lattice. The main method is r²SCAN, whose lattice and moments any further method takes, with no such search. Spin–orbit coupling is left out unless it's named. The values are thermal means at 295 K over the interpolated bands' Fermi surface, of both spins. ρλ is the resistivity times the mean free path if every state has the same path, and at equal specularity and reflection a lower one usually means that walls and grain boundaries cost less. Its mean is that of the mean conductivity. The ballistic conductance is per area of the named plane. Sheets are counted in the double-zone scheme where the space group sticks bands together. A separate HSE06 run did search for a lower state, and the doubts give its result. These values have no lab check of their own.", "conventional_cell_by_method": {"r²SCAN": {"a_A": 7.8549}, "PBEsol": {"a_A": 7.8065}, "RPBE": {"a_A": 7.9362}}, "primitive_cell_in_r²SCAN": {"vectors_A": [[0.0, 3.9274, 3.9274], [3.9274, 0.0, 3.9274], [3.9274, 3.9274, 0.0]], "fractional_sites": [["Y", 0.25, 0.25, 0.25], ["Y", 0.0, 0.0, 0.0], ["Al", 0.625, 0.125, 0.625], ["Al", 0.625, 0.625, 0.125], ["Al", 0.125, 0.625, 0.625], ["Al", 0.625, 0.625, 0.625]]}, "by_method": {"r²SCAN": {"rho_lambda_1e-16_ohm_m2": 17.5, "ballistic_conductance_1e15_S_m2": {"(001)": 0.421, "(110)": 0.429, "(111)": 0.423, "mean over all planes": 0.429}, "area_of_both_spins_per_A2": 17.5, "mean_speed_1e5_m_s": 4.96, "states_per_eV_and_atom": 0.579}, "PBEsol": {"rho_lambda_1e-16_ohm_m2": 16.9, "ballistic_conductance_1e15_S_m2": {"(001)": 0.436, "(110)": 0.444, "(111)": 0.436, "mean over all planes": 0.443}, "area_of_both_spins_per_A2": 18.1, "mean_speed_1e5_m_s": 4.38, "states_per_eV_and_atom": 0.711}, "RPBE": {"rho_lambda_1e-16_ohm_m2": 17.3, "ballistic_conductance_1e15_S_m2": {"(001)": 0.424, "(110)": 0.434, "(111)": 0.428, "mean over all planes": 0.433}, "area_of_both_spins_per_A2": 17.7, "mean_speed_1e5_m_s": 4.55, "states_per_eV_and_atom": 0.658}, "r²SCAN with spin–orbit coupling": {"rho_lambda_1e-16_ohm_m2": 17.5, "ballistic_conductance_1e15_S_m2": {"(001)": 0.421, "(110)": 0.429, "(111)": 0.423, "mean over all planes": 0.429}, "area_of_both_spins_per_A2": 17.5, "mean_speed_1e5_m_s": 4.97, "states_per_eV_and_atom": 0.578}, "LAK": {"rho_lambda_1e-16_ohm_m2": 18.1, "ballistic_conductance_1e15_S_m2": {"(001)": 0.406, "(110)": 0.414, "(111)": 0.41, "mean over all planes": 0.415}, "area_of_both_spins_per_A2": 16.9, "mean_speed_1e5_m_s": 5.36, "states_per_eV_and_atom": 0.502}, "TASK": {"rho_lambda_1e-16_ohm_m2": 18.4, "ballistic_conductance_1e15_S_m2": {"(001)": 0.4, "(110)": 0.407, "(111)": 0.405, "mean over all planes": 0.408}, "area_of_both_spins_per_A2": 16.7, "mean_speed_1e5_m_s": 5.72, "states_per_eV_and_atom": 0.465}, "HSE06": {"rho_lambda_1e-16_ohm_m2": 18.2, "ballistic_conductance_1e15_S_m2": {"(001)": 0.403, "(110)": 0.413, "(111)": 0.407, "mean over all planes": 0.413}, "area_of_both_spins_per_A2": 16.8, "mean_speed_1e5_m_s": 6.02, "states_per_eV_and_atom": 0.419}}, "mean_rho_lambda": {"range_across_methods_as_percent_of_their_mean": 8.1, "over_copper's_in_the_same_functional": {"r²SCAN": 2.66, "PBEsol": 2.6, "RPBE": 2.5, "r²SCAN with spin–orbit coupling": 2.65, "LAK": 2.74, "TASK": 2.79, "HSE06": 2.76}}, "sheets_in_r²SCAN_at_0_K_with_at_least_1_percent_of_the_area": [{"copies": 1, "form": "open", "percent_of_the_area": 52.0, "mean_speed_1e5_m_s": 3.63}, {"copies": 1, "form": "closed, around electrons", "percent_of_the_area": 31.0, "mean_speed_1e5_m_s": 6.25}, {"copies": 3, "form": "closed, around holes", "percent_of_the_area": 11.0, "mean_speed_1e5_m_s": 8.03}, {"copies": 4, "form": "closed, around electrons", "percent_of_the_area": 5.1, "mean_speed_1e5_m_s": 3.48}], "percent_of_the_projected_states_within_0.1_eV_of_the_Fermi_level_in_r²SCAN": {"Y s": 3, "Y p": 2, "Y d": 56, "Al s": 3, "Al p": 35, "Al d": 1}, "notes_on_the_results": {"doubts": ["In HSE06 the program warned of a possible lower state, with a gap or unpaired spins, though true metals can get that warning too. A search of the primitive cell found none."]}, "run_times": ["r²SCAN relaxation of the crystal, with a search for lower electronic states, in the DFT code (6 atoms): 38 s on 16 vCPUs (AMD EPYC).", "PBEsol relaxation of the crystal, with a search for lower electronic states, in the DFT code (6 atoms): 20 s on 32 vCPUs (AMD EPYC).", "RPBE relaxation of the crystal, with a search for lower electronic states, in the DFT code (6 atoms): 39 s on 32 vCPUs (AMD EPYC).", "r²SCAN Fermi surface, in the DFT code (6 atoms): 13 s on 16 vCPUs (AMD EPYC).", "PBEsol Fermi surface, in the DFT code (6 atoms): 11 s on 16 vCPUs (Intel Xeon).", "RPBE Fermi surface, in the DFT code (6 atoms): 8 s on 16 vCPUs (AMD EPYC).", "r²SCAN with spin–orbit coupling Fermi surface, in the DFT code (6 atoms): 19 s on 16 vCPUs (AMD EPYC).", "LAK Fermi surface, in the DFT code (6 atoms): 11 s on 16 vCPUs (AMD EPYC).", "TASK Fermi surface, in the DFT code (6 atoms): 12 s on 16 vCPUs (AMD EPYC).", "HSE06 Fermi surface, in the DFT code (6 atoms): 22 s on 16 vCPUs (AMD EPYC).", "HSE06 Fermi surface after a search for lower electronic states, in the DFT code (6 atoms): 54 s on 16 vCPUs (AMD EPYC)."]}